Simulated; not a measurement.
{"formula": "Fr2PdF4", "space_group": "P4/mmm", "property": "Bader charges", "method": {"name": "r²SCAN, with Bader's analysis of the density", "program": "our DFT code", "known_error": "In our tests on over 100 crystals, our DFT code's and VASP's mean charges of an element differed by 0.01 e in the median, and by about 0.3 e at most, in perchlorates, where our DFT code's match a calculation with all the electrons."}, "notes": ["A Bader charge is not an oxidation state: in a salt it's usually smaller, and in an alloy it also counts how the atoms share the space.", "Our own script averages the atoms' charges, and gives any maximum of the density on a bond between two like atoms of a non-metal or metalloid to those atoms.", "The values leave out spin–orbit coupling.", "The remaining notes are on the crystal's structure and ground state.", "Nearly all the compounds of Fr from which the hull is built are copies of like elements' compounds, so a missing competing phase is likelier than usual.", "In our tests on compounds of Rh, Ir, Pd, Pt or Au with oxygen or a halogen, the gap in r²SCAN was typically 30 to 50% narrower than HSE06's, which may itself be too wide."], "structure": {"cell": {"a": 6.668, "c": 4.125}, "sites": [["Fr", "2e", 0, 0.5, 0.5], ["Pd", "1a", 0, 0, 0], ["F", "4j", 0.2093, 0.2093, 0]], "relaxed_in": "r²SCAN", "starting_structure": "a guess, made by putting other elements into another crystal's structure, with its cell estimated from like compounds, by learned potentials and a fit to DFT's volumes"}, "values": {"mean_charges_e": {"Fr": 0.94, "Pd": 1.03, "F": -0.72}, "mean_basin_volumes_Å3": {"Fr": 39.3, "Pd": 20.3, "F": 16.0}}, "ground_state": {"method": "r²SCAN", "program": "our DFT code", "energy_above_hull_meV_per_atom": 0, "magnetic_order": "none"}, "notes_on_the_results": {"notes": ["The basins leave out 11% of the cell, where the density is under 0.001 electrons per bohr³."]}, "run_times": {"this_property": ["Our DFT code, r²SCAN single point with Bader charges (7 atoms, 192 k-points): 20 s on 4 vCPUs (Intel Xeon)."]}}